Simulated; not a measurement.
{"formula": "CaCm2H8", "space_group": "Immm", "property": "effective masses", "method": {"name": "r²SCAN without spin–orbit coupling or phonons, as the bare bands' conductivity masses, averaged over each edge's carriers at 300 K", "program": "The DFT code and BoltzTraP2 26.3.1", "known_error": "We have no test on magnets or on f bands, whose masses depend strongly on the functional."}, "notes": ["A carrier's mass is the harmonic mean over directions.", "The distance to the next band is the least at one k-point, among the states within 0.1 eV of the edge.", "The moments are held in their order, which a real crystal may have lost at 300 K. Another order, even of nearly the same energy, can halve or double a heavy mass.", "In reality an actinide's 5f bands are much changed by spin–orbit coupling and by correlation, which are left out, so the figures for any edge that is made of them are only a rough guide.", "The remaining notes are on the crystal's structure and ground state.", "Nearly all the compounds of Cm from which the hull is built are copies of like elements' compounds, so a missing competing phase is likelier than usual.", "r²SCAN can choose the wrong magnetic order, or give one to a crystal that really has none."], "caution": "Some of these results are doubtful; see the notes after them.", "values": {"electron_mass_mₑ": 0.98, "electron_masses_by_direction_mₑ": {"along a": 0.82, "along c": 0.88, "along b": 1.4}, "electron_density_of_states_mass_mₑ": 1.5, "effective_density_of_conduction_states_at_300_K_per_cm3": 4.7e+19, "distance_to_the_next_conduction_band_of_its_spin_eV": 0.13, "hole_mass_mₑ": 0.19, "hole_masses_by_direction_mₑ": {"along a": 0.098, "along b": 0.18, "along c": 30}, "hole_density_of_states_mass_mₑ": 0.89, "effective_density_of_valence_states_at_300_K_per_cm3": 2.1e+19, "distance_to_the_next_valence_band_of_its_spin_eV": 0.96}, "structure": {"cell": {"a": 3.798, "b": 5.228, "c": 11.352}, "sites": [["Ca", "2a", 0, 0, 0], ["Cm", "4i", 0, 0, 0.323], ["H", "4h", 0, 0.2221, 0.5], ["H", "4j", 0.5, 0, 0.1826], ["H", "8l", 0, 0.2697, 0.154]], "relaxed_in": "r²SCAN", "starting_structure": "a guess, made by putting other elements into another crystal's structure, with its cell estimated from like compounds, by learned potentials and a fit to DFT's volumes"}, "ground_state": {"method": "r²SCAN", "program": "dft", "energy_above_hull_meV_per_atom": 7, "magnetic_order": "antiferromagnetic"}, "notes_on_the_results": {"notes": ["The gap of these bands, 0.56 eV, is well under HSE06's, 0.97, so a light band's mass is probably too light.", "The magnetic cell is twice as large as the crystal's primitive cell. That folds the bands, so the next band can be the same one, brought from another wavevector.", "The remaining notes are on the crystal's structure and ground state.", "At its size, the gap in r²SCAN is typically 20 to 40% too narrow, by our tests, and can be under half the real one."]}, "run_times": {"this_property": ["r²SCAN single point with band energies, 7 runs (22 atoms, 160 k-points, spin-polarised): from 21 s (bands at 54 k-points) to 79 s (bands at 320 k-points) on 16 vCPUs, summing to 4.9 min.", "BoltzTraP2, band interpolation and Boltzmann transport (22 atoms, 6 bands, 764 irreducible k-points): 28 s on 4 vCPUs (AMD EPYC).", "Together these used 81 vCPU-minutes."]}}